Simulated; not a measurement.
{"formula": "Ag2HfF6", "space_group": "C2/c", "property": "effective masses", "method": {"name": "r²SCAN without spin–orbit coupling or phonons, as the bare bands' conductivity masses, averaged over each edge's carriers at 300 K", "program": "The DFT code and BoltzTraP2 26.3.1", "known_error": "We have no test on bands as narrow as its holes', whose masses depend strongly on the functional, and whose real carriers often hop as small polarons, while in our tests the electrons' masses of 12 semiconductors were 8% off HSE06's."}, "notes": ["A carrier's mass is the harmonic mean over directions.", "The distance to the next band is the least at one k-point, among the states within 0.1 eV of the edge.", "Values are capped at 50 mₑ. A heavier mass is only rough, and the interpolation's noise can make it far too light.", "Coordinates of k are in the reciprocal axes of the conventional cell.", "The remaining notes are on the crystal's structure and ground state.", "r²SCAN puts Cu's and Ag's filled d levels too high, so such a compound's gap is typically 1 to 2 eV too narrow, and can close."], "caution": "The crystal's structure or ground state is in some doubt; see the notes after the results.", "structure": {"cell": {"a": 6.391, "b": 10.984, "c": 6.691, "beta": 94.26}, "sites": [["Ag", "8f", 0.0076, 0.1602, 0.01], ["Hf", "4e", 0, 0.5505, 0.25], ["F", "8f", 0.0389, 0.3976, 0.0542], ["F", "8f", 0.1942, 0.2981, 0.7278], ["F", "8f", 0.2002, 0.0099, 0.6814]], "relaxed_in": "r²SCAN", "starting_structure": "a guess, made by putting other elements into another crystal's structure, and relaxing or resizing it with learned potentials"}, "values": {"electron_mass_mₑ": 0.56, "electron_masses_by_direction_mₑ": {"at 12° from [101]": 0.51, "along b": 0.54, "at 9° from [10−1]": 0.65}, "electron_density_of_states_mass_mₑ": 0.56, "effective_density_of_conduction_states_at_300_K_per_cm3": 1e+19, "conduction_bottom_at": "Γ", "distance_to_the_next_conduction_band_eV": 2.36, "hole_mass_mₑ": 8.3, "hole_masses_by_direction_mₑ": {"at 3° from [101]": 4.7, "along b": 7.4, "along [10−1]": "over 50"}, "hole_density_of_states_mass_mₑ": 12, "effective_density_of_valence_states_at_300_K_per_cm3": 1e+21, "valence_top_at": "zone-boundary point k = (0, 1, 0)", "distance_to_the_next_valence_band_eV": 0.0}, "ground_state": {"method": "r²SCAN", "program": "dft", "energy_above_hull_meV_per_atom": 0, "magnetic_order": "none"}, "notes_on_the_results": {"notes": ["Holes, whose edge lies at the zone-boundary point k = (0, 1, 0): 4.68 mₑ at 3° from [101], 7.40 along b and 79 along [10−1], with a harmonic mean of 8.30. Their density-of-states mass, with all bands and valleys, is 11.8 mₑ. At the edge's own wavevector, the next band lies 0.12 eV lower. Among the states within 0.1 eV of the edge, that vertical distance falls to zero.", "The remaining notes are on the crystal's structure and ground state.", "Learned potentials relaxed some other structures of this formula and put them higher, and DFT didn't calculate them, so one may still be lower."]}, "run_times": {"this_property": ["r²SCAN single point with band energies, 5 runs (18 atoms, 45 k-points): from 9 s (bands at 72 k-points) to 27 s (bands at 320 k-points) on 16 vCPUs, summing to 1.7 min.", "BoltzTraP2, band interpolation and Boltzmann transport (18 atoms, 9 bands, 559 irreducible k-points): 8 s on 4 vCPUs (AMD EPYC).", "Together these used 28 vCPU-minutes."]}}